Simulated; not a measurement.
{"material": "F-43m CdS(110) on Fm-3m Rb₂O(111)", "family": "junctions of semiconductors and insulators", "design": {"substrate": "Rb2O", "film": "CdS F-43m", "fit": 1}, "method": "One abrupt interface between two stoichiometric slabs in vacuum, at 0 K, with the film strained to the substrate. Indices are on the axes of each space group's standard setting. Each crystal was relaxed beforehand in r²SCAN+rVV10 in VASP. The learned potential PET-MAD ranked its faces and endings, and with D3 chose the arrangement, and but for magnetic metals and some other magnets set the film's thinning and inner displacements and each slab's far face, which DFT holds as they are. r²SCAN+rVV10 in our DFT code (PAW, 480 eV, dipole correction) relaxed up to 6 Å on each side of the interface, and the same atoms of each slab alone, for up to three pairs of endings. The values are those of the pair with the highest work of separation less the cost of its two cuts, which is the potential's less what the bare slabs gain in DFT. Band edges are those of the unstrained bulk crystals in HSE06, plus any spin–orbit shift from r²SCAN in VASP, lined up by the atoms' potentials in each slab's middle, and followed to the interface along any field there.", "check_against_measurements": {"summary": "The valence offsets were compared with published measurements on 103 pairs, whatever face was measured, and the conduction offsets on 40, many of them derived from measured gaps. They were 0.91 and 0.93 eV off (root mean square). Half of the valence offsets were within 0.38 eV, but 19 missed by over 1 eV, and the worst by 3.9 eV. Sorted afterwards, those with a face that is said to be made neutral by a partly filled plane, or with a warning of a field, did no better than predicting no change, and those with a gap of over 6 eV were about 1.2 eV off. The work and the dipole are unchecked. About a fifth of the library was added after this comparison: most of its magnets, ordered alloys and semimetals, every crystal of over 24 atoms, and those with Pr, Nd or a noble gas.", "properties": {"valence offset": {"bar": "missed, with a mean error in a change of 0.92 eV, against a bar of 0.35 and 1.76 for predicting no change", "least_change_taken_as_resolved": "0.95 eV"}, "conduction offset": {"bar": "missed, with a mean error in a change of 0.70 eV, against a bar of 0.35 and 1.42 for predicting no change", "least_change_taken_as_resolved": "0.95 eV"}}}, "known_limit": "Our DFT code often warns that a k-mesh, which is shifted off Γ, lacks the crystal's symmetry. For 107 bulk crystals with that warning, the HSE06 gaps were within 0.1 eV of VASP's. Its effect on the slabs is untested.", "warnings": ["Nothing tests how far the two crystals would react in time, or whether this interface could be grown. Other faces, endings or oxygen contents can give very different values."], "caution": "Some of these results are doubtful; see the notes after them.", "substrate": {"formula": "Rb2O", "space_group": "Fm-3m", "lattice_lengths_A": [6.706, 6.706, 6.706], "face": "(111)", "cells_in_the_ending": 1, "outer_planes_before_relaxing": "Rb, O at 1.0 Å, Rb at 1.9 Å", "on_the_relaxed_bare_face": "each element's outermost atom lies at a depth of 0.0 Å for Rb and 1.1 Å for O", "hse06_gap_eV": 2.75, "r2scan_rvv10_gap_without_spin_orbit_coupling_eV": 1.77, "spin_orbit_coupling_included": true, "bare_ionisation_energy_eV": 2.36, "bare_electron_affinity_eV": -0.38}, "film": {"formula": "CdS", "space_group": "F-43m", "lattice_lengths_A": [5.862, 5.862, 5.862], "face": "(110)", "cells_in_the_ending": 1, "outer_planes_before_relaxing": "CdS, CdS at 2.1 Å", "on_the_relaxed_bare_face": "each element's outermost atom lies at a depth of 0.0 Å for S and 0.7 Å for Cd", "note": "The lattice lengths are the unstrained crystal's, and the bare levels the strained film's.", "hse06_gap_eV": 2.11, "r2scan_rvv10_gap_without_spin_orbit_coupling_eV": 1.5, "spin_orbit_coupling_included": true, "bare_ionisation_energy_eV": 6.69, "bare_electron_affinity_eV": 4.58}, "fit": "4 cells of CdS(110) on 5 of Rb₂O(111), with [1-10] along [1-21], in 97.4 Å² and 163 atoms; the film is strained by +1.1% and −0.9% in the plane and −0.3% along its normal", "values": {"valence_offset_eV": -1.7, "conduction_offset_eV": -2.34, "work_of_separation_J_per_m2": 0.32, "shortest_distance_across_A": 3.32, "interface_dipole_eV": 2.63, "alignment": "staggered (type II), with the lower conduction edge in CdS and the higher valence edge in Rb₂O"}, "standard_errors": {"valence_offset_eV": 0.2, "conduction_offset_eV": 0.2, "interface_dipole_eV": 0.2}, "definitions": {"valence_offset_eV": "The film's valence edge less the substrate's.", "conduction_offset_eV": "The film's conduction edge less the substrate's.", "work_of_separation_J_per_m2": "The energy to part the interface into two relaxed slabs, with the film still strained.", "shortest_distance_across_A": "The shortest distance between an atom of the substrate and one of the film.", "interface_dipole_eV": "How far joining raises the film's levels against the substrate's, from where a common vacuum level puts them.", "standard_errors": "Rough allowances for tied endings, a field in a slab, charge in r²SCAN's bands or a semimetal's gap on the k-mesh. They aren't statistical, and leave out the method's own error."}, "search": ["the learned potential PET-MAD, with D3's dispersion, relaxed 32 placings, and has a work of separation of 0.52 J/m² for this one", "Rb₂O ends, before relaxing and in one cell of its face, in Rb, O at 1.0 Å, Rb at 1.9 Å", "CdS ends, before relaxing and in one cell of its face, in CdS, CdS at 2.1 Å"], "other_endings": [], "bonding": "shortest distance across 3.32 Å (S–Rb, the film's atom first); contacts within 1.17 times their covalent radii and 0.7 Å of both atoms' shortest: S–Rb 4.1 per nm² at 3.32–3.58 Å, Cd–Rb 4.1 per nm² at 3.76–4.03 Å", "structure": {"cell_A": [[0.0, 8.213, 0.0], [-11.854, -4.106, 0.0], [0.0, 0.0, 56.0]], "symbols": "Rb O Rb Rb O Rb Rb O Rb Rb O Rb Rb O Rb Rb O Rb Rb O Rb Rb O Rb Rb O Rb Rb O Rb Rb O Rb Rb O Rb Rb O Rb Rb O Rb Rb O Rb Rb O Rb Rb O Rb Rb O Rb Rb O Rb Rb O Rb Rb O Rb Rb O Rb Rb O Rb Rb O Rb Rb O Rb Cd S Cd S Cd S Cd S Cd S Cd S Cd S Cd S Cd S Cd S Cd S Cd S Cd S Cd S Cd S Cd S Cd S Cd S Cd S Cd S Cd S Cd S Cd S Cd S Cd S Cd S Cd S Cd S Cd S Cd S Cd S Cd S Cd S Cd S Cd S Cd S Cd S Cd S Cd S Cd S Cd S Cd S Cd S Cd S", "substrate_atoms": 75, "positions_from_the_learned_potential_A": [[-7.11, 1.36, 7.18], [-9.49, 2.74, 8.35], [-9.48, -0.0, 9.3], [-9.48, 2.74, 11.26], [-9.48, 0.0, 12.24], [-7.11, 1.37, 13.21], [-9.48, 0.0, 15.15], [-7.11, 1.37, 16.12], [-9.48, 2.74, 17.08], [-7.11, 1.37, 19.02], [-9.48, 2.74, 19.99], [-9.49, -0.03, 21.05], [-9.48, 2.76, 22.91], [-9.45, 0.14, 23.82], [-7.38, 1.54, 25.3], [-2.37, 1.36, 7.18], [-4.75, 2.74, 8.35], [-4.74, -0.0, 9.3], [-4.74, 2.74, 11.26], [-4.74, 0.0, 12.24], [-2.37, 1.37, 13.21], [-4.74, 0.0, 15.15], [-2.37, 1.37, 16.12], [-4.74, 2.74, 17.08], [-2.37, 1.37, 19.02], [-4.74, 2.74, 19.99], [-4.75, -0.01, 21.03], [-4.75, 2.65, 23.08], [-4.66, -0.02, 23.81], [-2.46, 1.24, 25.23], [-4.74, 5.47, 7.18], [-7.12, -1.37, 8.35], [-7.11, 4.1, 9.3], [-7.11, -1.37, 11.26], [-7.11, 4.11, 12.24], [-4.74, 5.48, 13.21], [-7.11, 4.11, 15.15], [-4.74, 5.48, 16.12], [-7.11, -1.37, 17.08], [-4.74, 5.48, 19.02], [-7.11, -1.37, 19.99], [-7.07, 4.14, 21.09], [-7.09, -1.27, 23.16], [-7.14, 4.04, 23.92], [-4.61, 5.39, 25.01], [-9.48, -2.74, 7.18], [-0.01, 2.74, 8.35], [-11.85, 4.1, 9.3], [-11.85, -1.37, 11.26], [-11.85, -4.11, 12.24], [-9.48, -2.74, 13.21], [-11.85, -4.11, 15.15], [-9.48, -2.74, 16.12], [-11.85, -1.37, 17.08], [-9.48, -2.74, 19.02], [-11.85, -1.37, 19.99], [-11.85, -4.06, 21.04], [-0.0, 2.75, 23.14], [-11.84, 4.1, 23.88], [-9.43, -2.91, 25.12], [-11.85, 1.36, 7.18], [-2.38, 6.84, 8.35], [-2.37, 4.1, 9.3], [-2.37, 6.84, 11.26], [-2.37, 4.11, 12.24], [-11.85, 1.37, 13.21], [-2.37, 4.11, 15.15], [-11.85, 1.37, 16.12], [-2.37, 6.84, 17.08], [-11.85, 1.37, 19.02], [-2.37, 6.84, 19.99], [-2.38, 4.07, 21.06], [-2.33, 6.85, 22.96], [-2.35, 4.12, 23.82], [-11.8, 1.46, 25.07], [-5.35, 0.65, 48.16], [-4.18, -1.41, 48.82], [-2.8, 6.8, 46.73], [-1.32, 0.64, 46.55], [-5.74, 0.63, 44.5], [-4.26, -1.42, 44.59], [-2.83, 6.77, 42.49], [-1.34, 0.62, 42.49], [-5.79, 0.61, 40.43], [-4.3, -1.44, 40.43], [-2.83, 6.77, 38.36], [-1.34, 0.62, 38.36], [-5.79, 0.61, 36.3], [-4.3, -1.44, 36.29], [-2.83, 6.77, 34.23], [-1.34, 0.62, 34.23], [-5.73, 0.65, 32.27], [-4.26, -1.41, 32.12], [-2.72, 6.81, 30.1], [-1.27, 0.66, 30.12], [-5.24, 0.64, 28.61], [-4.07, 6.8, 27.94], [-11.28, -3.46, 48.16], [-10.11, 2.7, 48.82], [-8.72, 2.69, 46.73], [-7.24, 4.75, 46.55], [-11.67, -3.48, 44.5], [-10.18, 2.68, 44.59], [-8.75, 2.67, 42.49], [-7.26, 4.72, 42.49], [-11.72, -3.49, 40.43], [-10.23, 2.67, 40.43], [-8.75, 2.67, 38.36], [-7.26, 4.72, 38.36], [-11.72, -3.49, 36.3], [-10.23, 2.67, 36.29], [-8.75, 2.67, 34.23], [-7.26, 4.72, 34.23], [-11.67, -3.48, 32.26], [-10.18, 2.68, 32.09], [-8.67, 2.7, 30.04], [-7.21, 4.76, 30.18], [-11.19, -3.46, 28.62], [-10.02, 2.71, 27.85], [-5.35, 4.75, 48.16], [-4.18, 2.7, 48.82], [-2.8, 2.69, 46.73], [-1.32, 4.75, 46.55], [-5.74, 4.73, 44.5], [-4.26, 2.68, 44.59], [-2.83, 2.67, 42.49], [-1.34, 4.72, 42.49], [-5.79, 4.72, 40.43], [-4.3, 2.67, 40.43], [-2.83, 2.67, 38.36], [-1.34, 4.72, 38.36], [-5.79, 4.72, 36.3], [-4.3, 2.67, 36.29], [-2.83, 2.67, 34.23], [-1.34, 4.72, 34.23], [-5.71, 4.73, 32.29], [-4.23, 2.68, 32.08], [-2.77, 2.71, 29.98], [-1.28, 4.74, 30.17], [-5.29, 4.78, 28.68], [-4.19, 2.73, 27.84], [-11.28, 0.65, 48.16], [-10.11, -1.41, 48.82], [-8.72, -1.41, 46.73], [-7.24, 0.64, 46.55], [-11.67, 0.63, 44.5], [-10.18, -1.42, 44.59], [-8.75, -1.44, 42.49], [-7.26, 0.62, 42.49], [-11.72, 0.61, 40.43], [-10.23, -1.44, 40.43], [-8.75, -1.44, 38.36], [-7.26, 0.62, 38.36], [-11.72, 0.61, 36.3], [-10.23, -1.44, 36.29], [-8.75, -1.44, 34.23], [-7.26, 0.62, 34.23], [-11.64, 0.62, 32.29], [-10.17, -1.43, 32.11], [-8.66, -1.39, 30.07], [-7.18, 0.66, 30.12], [-11.17, 0.7, 28.73], [-10.06, -1.36, 27.95]], "relaxed_positions_A": [[-7.11, 1.36, 7.18], [-9.49, 2.74, 8.35], [-9.48, -0.0, 9.3], [-9.48, 2.74, 11.26], [-9.48, 0.0, 12.24], [-7.11, 1.37, 13.21], [-9.48, 0.0, 15.15], [-7.11, 1.37, 16.12], [-9.48, 2.74, 17.08], [-7.11, 1.37, 19.02], [-9.48, 2.74, 19.99], [-9.49, -0.03, 20.99], [-9.49, 2.74, 22.85], [-9.47, 0.11, 23.78], [-7.39, 1.53, 25.22], [-2.37, 1.36, 7.18], [-4.75, 2.74, 8.35], [-4.74, -0.0, 9.3], [-4.74, 2.74, 11.26], [-4.74, 0.0, 12.24], [-2.37, 1.37, 13.21], [-4.74, 0.0, 15.15], [-2.37, 1.37, 16.12], [-4.74, 2.74, 17.08], [-2.37, 1.37, 19.02], [-4.74, 2.74, 19.99], [-4.75, -0.02, 20.98], [-4.77, 2.65, 23.02], [-4.67, -0.05, 23.78], [-2.47, 1.25, 25.16], [-4.74, 5.47, 7.18], [-7.12, -1.37, 8.35], [-7.11, 4.1, 9.3], [-7.11, -1.37, 11.26], [-7.11, 4.11, 12.24], [-4.74, 5.48, 13.21], [-7.11, 4.11, 15.15], [-4.74, 5.48, 16.12], [-7.11, -1.37, 17.08], [-4.74, 5.48, 19.02], [-7.11, -1.37, 19.99], [-7.08, 4.14, 21.02], [-7.1, -1.3, 23.08], [-7.14, 4.07, 23.86], [-4.62, 5.4, 24.94], [-9.48, -2.74, 7.18], [-0.01, 2.74, 8.35], [-11.85, 4.1, 9.3], [-11.85, -1.37, 11.26], [-11.85, -4.11, 12.24], [-9.48, -2.74, 13.21], [-11.85, -4.11, 15.15], [-9.48, -2.74, 16.12], [-11.85, -1.37, 17.08], [-9.48, -2.74, 19.02], [-11.85, -1.37, 19.99], [-11.86, -4.07, 20.99], [-0.01, 2.74, 23.07], [-11.85, 4.08, 23.85], [-9.44, -2.89, 25.03], [-11.85, 1.36, 7.18], [-2.38, 6.84, 8.35], [-2.37, 4.1, 9.3], [-2.37, 6.84, 11.26], [-2.37, 4.11, 12.24], [-11.85, 1.37, 13.21], [-2.37, 4.11, 15.15], [-11.85, 1.37, 16.12], [-2.37, 6.84, 17.08], [-11.85, 1.37, 19.02], [-2.37, 6.84, 19.99], [-2.37, 4.07, 21.0], [-2.33, 6.84, 22.92], [-2.36, 4.1, 23.77], [-11.81, 1.44, 25.02], [-5.33, 0.68, 48.18], [-4.16, -1.38, 48.85], [-2.77, 6.83, 46.76], [-1.29, 0.67, 46.58], [-5.72, 0.66, 44.52], [-4.23, -1.39, 44.62], [-2.8, 6.81, 42.52], [-1.31, 0.65, 42.52], [-5.77, 0.65, 40.45], [-4.28, -1.41, 40.45], [-2.8, 6.81, 38.39], [-1.31, 0.65, 38.39], [-5.77, 0.65, 36.32], [-4.28, -1.41, 36.32], [-2.8, 6.81, 34.26], [-1.31, 0.65, 34.25], [-5.73, 0.66, 32.25], [-4.24, -1.4, 32.15], [-2.74, 6.82, 30.09], [-1.26, 0.66, 30.12], [-5.27, 0.65, 28.54], [-4.05, 6.81, 27.92], [-11.26, -3.43, 48.18], [-10.08, 2.73, 48.85], [-8.7, 2.73, 46.76], [-7.22, 4.78, 46.58], [-11.65, -3.45, 44.52], [-10.16, 2.71, 44.62], [-8.73, 2.7, 42.52], [-7.24, 4.75, 42.52], [-11.69, -3.46, 40.45], [-10.2, 2.7, 40.45], [-8.73, 2.7, 38.39], [-7.24, 4.75, 38.39], [-11.69, -3.46, 36.32], [-10.2, 2.7, 36.32], [-8.73, 2.7, 34.26], [-7.24, 4.75, 34.25], [-11.66, -3.46, 32.25], [-10.15, 2.7, 32.12], [-8.68, 2.7, 30.03], [-7.2, 4.76, 30.17], [-11.23, -3.46, 28.52], [-10.0, 2.71, 27.84], [-5.33, 4.78, 48.18], [-4.16, 2.73, 48.85], [-2.77, 2.73, 46.76], [-1.29, 4.78, 46.58], [-5.72, 4.77, 44.52], [-4.23, 2.71, 44.62], [-2.8, 2.7, 42.52], [-1.31, 4.75, 42.52], [-5.77, 4.75, 40.45], [-4.28, 2.7, 40.45], [-2.8, 2.7, 38.39], [-1.31, 4.75, 38.39], [-5.77, 4.75, 36.32], [-4.28, 2.7, 36.32], [-2.8, 2.7, 34.26], [-1.31, 4.75, 34.25], [-5.71, 4.74, 32.27], [-4.21, 2.7, 32.12], [-2.77, 2.71, 30.0], [-1.27, 4.75, 30.17], [-5.31, 4.79, 28.61], [-4.14, 2.74, 27.84], [-11.26, 0.68, 48.18], [-10.08, -1.38, 48.85], [-8.7, -1.38, 46.76], [-7.22, 0.67, 46.58], [-11.65, 0.66, 44.52], [-10.16, -1.39, 44.62], [-8.73, -1.41, 42.52], [-7.24, 0.65, 42.52], [-11.69, 0.65, 40.45], [-10.2, -1.41, 40.45], [-8.73, -1.41, 38.39], [-7.24, 0.65, 38.39], [-11.69, 0.65, 36.32], [-10.2, -1.41, 36.32], [-8.73, -1.41, 34.26], [-7.24, 0.65, 34.25], [-11.64, 0.64, 32.27], [-10.16, -1.41, 32.15], [-8.68, -1.4, 30.07], [-7.18, 0.66, 30.12], [-11.2, 0.68, 28.64], [-10.04, -1.37, 27.92]], "largest_force_eV_per_A": 0.036}, "notes_on_the_results": {"warnings": ["Alone, the slab of Rb₂O has states deep in its gap, as a face that isn't fully reconstructed does. Its bare levels, the dipole and the work may therefore be far from a real surface's, and so may the line-up where the crystals hardly bond.", "In r²SCAN's narrower gaps the two crystals' bands overlap, so charge that passes between them may make the offsets too small."]}, "run_times": ["structure search with the learned potential PET-MAD and D3 (163 atoms): 241 s on 16 vCPUs (AMD EPYC).", "r²SCAN+rVV10 potentials and edges of a bulk crystal in our DFT code, 2 runs (2 to 3 atoms): 9 to 13 s each on 16 vCPUs (Intel Xeon).", "HSE06 band edges of a bulk crystal in our DFT code, 2 runs (2 to 3 atoms): 5 to 7 s each on 16 vCPUs (AMD EPYC, Intel Xeon).", "r²SCAN+rVV10 relaxation of a slab in our DFT code, 3 runs (75 to 163 atoms): 38 to 538 s each on 16 vCPUs (AMD EPYC).", "r²SCAN+rVV10 single point of a slab in our DFT code, 3 runs (75 to 163 atoms): 39 to 334 s each on 16 vCPUs (AMD EPYC)."]}